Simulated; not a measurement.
{"material": "Pbcn BiVO₄(010) on P2₁/c La₂SiO₅(100)", "family": "junctions of semiconductors and insulators", "design": {"substrate": "La2SiO5", "film": "BiVO4 Pbcn", "fit": 1}, "method": "One abrupt interface between two stoichiometric slabs in vacuum, at 0 K, with the film strained to the substrate. Indices are on the axes of each space group's standard setting. Each crystal was relaxed beforehand in r²SCAN+rVV10 in VASP. The learned potential PET-MAD ranked its faces and endings, and with D3 chose the arrangement, and but for magnetic metals and some other magnets set the film's thinning and inner displacements and each slab's far face, which DFT holds as they are. r²SCAN+rVV10 in our DFT code (PAW, 480 eV, dipole correction) relaxed up to 6 Å on each side of the interface, and the same atoms of each slab alone, for up to three pairs of endings. The values are those of the pair with the highest work of separation less the cost of its two cuts, which is the potential's less what the bare slabs gain in DFT. Band edges are those of the unstrained bulk crystals in HSE06, plus any spin–orbit shift from r²SCAN in VASP, lined up by the atoms' potentials in each slab's middle, and followed to the interface along any field there.", "check_against_measurements": {"summary": "The valence offsets were compared with published measurements on 103 pairs, whatever face was measured, and the conduction offsets on 40, many of them derived from measured gaps. They were 0.91 and 0.93 eV off (root mean square). Half of the valence offsets were within 0.38 eV, but 19 missed by over 1 eV, and the worst by 3.9 eV. Sorted afterwards, those with a face that is said to be made neutral by a partly filled plane, or with a warning of a field, did no better than predicting no change, and those with a gap of over 6 eV were about 1.2 eV off. The work and the dipole are unchecked. About a fifth of the library was added after this comparison: most of its magnets, ordered alloys and semimetals, every crystal of over 24 atoms, and those with Pr, Nd or a noble gas.", "properties": {"valence offset": {"bar": "missed, with a mean error in a change of 0.92 eV, against a bar of 0.35 and 1.76 for predicting no change", "least_change_taken_as_resolved": "0.95 eV"}, "conduction offset": {"bar": "missed, with a mean error in a change of 0.70 eV, against a bar of 0.35 and 1.42 for predicting no change", "least_change_taken_as_resolved": "0.95 eV"}}}, "warnings": ["Only those faces of La₂SiO₅ that have small cells were tried, so it may have one of lower energy.", "Nothing tests how far the two crystals would react in time, or whether this interface could be grown. Other faces, endings or oxygen contents can give very different values."], "caution": "Some of these results are doubtful; see the notes after them.", "substrate": {"formula": "La2SiO5", "space_group": "P2_1/c", "lattice_lengths_A": [9.279, 7.502, 7.012], "face": "(100)", "cells_in_the_ending": 1, "outer_planes_before_relaxing": "La₂O₂, O₂ at 0.4 Å, Si₂O₂ at 1.0 Å, O₄ at 2.6 Å", "on_the_relaxed_bare_face": "each element's outermost atom lies at a depth of 0.0 Å for O, 0.1 Å for La and 0.6 Å for Si", "hse06_gap_eV": 6.24, "r2scan_rvv10_gap_without_spin_orbit_coupling_eV": 5.07, "spin_orbit_coupling_included": true, "bare_ionisation_energy_eV": 6.04, "bare_electron_affinity_eV": -0.2}, "film": {"formula": "BiVO4", "space_group": "Pbcn", "lattice_lengths_A": [5.014, 11.925, 5.257], "face": "(010)", "cells_in_the_ending": 1, "outer_planes_before_relaxing": "O₂, BiV at 1.0 Å, O₂ at 1.9 Å, O₂ at 2.7 Å", "on_the_relaxed_bare_face": "each element's outermost atom lies at a depth of 0.0 Å for O, 1.0 Å for Bi and 1.0 Å for V", "note": "The lattice lengths are the unstrained crystal's, and the bare levels the strained film's.", "hse06_gap_eV": 3.55, "r2scan_rvv10_gap_without_spin_orbit_coupling_eV": 2.7, "spin_orbit_coupling_included": true, "bare_ionisation_energy_eV": 8.05, "bare_electron_affinity_eV": 4.5}, "fit": "2 cells of BiVO₄(010) on 1 of La₂SiO₅(100), with [101] along [001], in 52.6 Å² and 192 atoms; the film is strained by +4.1% and −4.1% in the plane and −0.2% along its normal", "values": {"valence_offset_eV": -0.27, "conduction_offset_eV": -2.96, "work_of_separation_J_per_m2": 1.04, "shortest_distance_across_A": 2.15, "interface_dipole_eV": 1.74, "alignment": "staggered (type II), with the lower conduction edge in BiVO₄ and the higher valence edge in La₂SiO₅"}, "standard_errors": {}, "definitions": {"valence_offset_eV": "The film's valence edge less the substrate's.", "conduction_offset_eV": "The film's conduction edge less the substrate's.", "work_of_separation_J_per_m2": "The energy to part the interface into two relaxed slabs, with the film still strained.", "shortest_distance_across_A": "The shortest distance between an atom of the substrate and one of the film.", "interface_dipole_eV": "How far joining raises the film's levels against the substrate's, from where a common vacuum level puts them."}, "search": ["the learned potential PET-MAD, with D3's dispersion, relaxed 32 placings, and has a work of separation of 1.07 J/m² for this one", "La₂SiO₅ ends, before relaxing and in one cell of its face, in La₂O₂, O₂ at 0.4 Å, Si₂O₂ at 1.0 Å, O₄ at 2.6 Å", "BiVO₄ ends, before relaxing and in one cell of its face, in O₂, BiV at 1.0 Å, O₂ at 1.9 Å, O₂ at 2.7 Å"], "other_endings": [], "bonding": "shortest distance across 2.15 Å (Bi–O, the film's atom first); contacts within 1.17 times their covalent radii and 0.7 Å of both atoms' shortest: Bi–O 1.9 per nm² at 2.15 Å, O–La 7.6 per nm² at 2.52–2.79 Å", "structure": {"cell_A": [[7.012, 0.0, 0.0], [0.0, 7.502, 0.0], [0.0, 0.0, 64.0]], "symbols": "O O La La O O Si Si O O O O O O La La La La O O O O O O Si Si O O La La O O O O La La O O Si Si O O O O O O La La La La O O O O O O Si Si O O La La O O O O La La O O Si Si O O O O O O La La La La O O O O O O Si Si O O La La O O O O Bi V O O O O V Bi O O O O Bi V O O O O V Bi O O O O Bi V O O O O V Bi O O O O Bi V O O O O V Bi O O O O Bi V O O O O V Bi O O O O Bi V O O O O V Bi O O O O Bi V O O O O V Bi O O O O Bi V O O O O V Bi O O", "substrate_atoms": 96, "positions_from_the_learned_potential_A": [[3.19, 2.06, 7.6], [6.69, 1.68, 7.61], [3.08, 4.42, 7.58], [6.58, 6.83, 7.58], [5.38, 4.18, 7.56], [1.88, 7.06, 7.56], [3.0, 0.57, 8.19], [6.5, 3.17, 8.19], [0.81, 4.18, 8.23], [4.32, 7.07, 8.23], [2.75, 0.82, 9.83], [6.26, 2.93, 9.84], [3.13, 4.63, 9.83], [6.64, 6.61, 9.83], [0.79, 4.69, 10.71], [4.3, 6.56, 10.71], [4.02, 2.74, 10.96], [0.52, 1.01, 10.95], [1.76, 2.82, 11.84], [5.26, 0.93, 11.84], [2.02, 6.49, 11.91], [5.53, 4.76, 11.91], [4.12, 3.22, 13.42], [0.61, 0.53, 13.42], [1.83, 6.92, 13.47], [5.33, 4.34, 13.47], [6.6, 3.47, 14.05], [3.09, 0.28, 14.05], [1.92, 2.6, 14.27], [5.43, 1.15, 14.27], [1.59, 5.65, 14.43], [5.09, 5.61, 14.43], [0.29, 1.86, 16.06], [3.79, 1.89, 16.06], [6.96, 4.91, 16.22], [3.46, 6.35, 16.22], [2.29, 4.03, 16.44], [5.79, 7.22, 16.44], [0.05, 0.58, 17.01], [3.55, 3.17, 17.01], [4.77, 4.28, 17.06], [1.26, 6.97, 17.06], [6.86, 0.99, 18.59], [3.36, 2.76, 18.59], [0.12, 4.7, 18.65], [3.62, 6.55, 18.65], [4.86, 4.69, 19.54], [1.36, 6.57, 19.54], [1.06, 2.82, 19.74], [4.57, 0.94, 19.74], [5.81, 2.8, 20.63], [2.3, 0.95, 20.63], [6.07, 6.51, 20.69], [2.57, 4.74, 20.69], [1.16, 3.22, 22.22], [4.66, 0.53, 22.22], [5.88, 6.92, 22.27], [2.37, 4.34, 22.27], [3.64, 3.47, 22.84], [0.13, 0.28, 22.84], [5.97, 2.6, 23.06], [2.47, 1.15, 23.06], [5.64, 5.65, 23.22], [2.13, 5.61, 23.22], [4.34, 1.86, 24.85], [0.83, 1.89, 24.85], [4.0, 4.91, 25.01], [0.5, 6.35, 25.01], [6.34, 4.03, 25.23], [2.83, 7.22, 25.23], [4.1, 0.58, 25.81], [0.59, 3.17, 25.81], [1.8, 4.28, 25.86], [5.31, 6.97, 25.86], [3.91, 1.03, 27.34], [0.36, 2.77, 27.38], [4.15, 4.66, 27.42], [0.66, 6.5, 27.41], [1.92, 4.75, 28.46], [5.4, 6.48, 28.3], [5.1, 2.74, 28.54], [1.59, 0.94, 28.53], [2.81, 2.77, 29.35], [6.33, 0.83, 29.39], [3.2, 6.78, 29.28], [6.52, 4.67, 29.71], [5.11, 2.92, 31.02], [1.68, 0.33, 31.06], [2.92, 6.76, 30.92], [6.37, 3.97, 31.19], [0.55, 2.93, 31.55], [4.18, 7.38, 31.72], [2.84, 2.99, 31.73], [6.41, 0.65, 31.76], [2.48, 5.2, 31.03], [6.14, 5.02, 32.4], [5.66, 4.18, 56.44], [1.26, 3.8, 56.44], [3.45, 3.99, 55.47], [6.96, 3.99, 55.45], [6.74, 2.39, 54.6], [0.18, 5.58, 54.59], [2.02, 3.72, 53.71], [1.39, 0.5, 53.7], [1.71, 2.11, 52.97], [1.71, 5.87, 52.76], [2.96, 1.84, 51.88], [0.46, 2.39, 51.88], [1.98, 4.58, 50.54], [4.95, 3.4, 50.55], [1.71, 2.12, 49.65], [1.71, 5.87, 49.5], [0.24, 5.53, 48.59], [6.69, 2.47, 48.6], [1.43, 0.59, 47.85], [1.99, 3.65, 47.85], [3.46, 3.99, 46.95], [6.97, 4.0, 46.79], [6.7, 1.51, 45.9], [3.74, 2.7, 45.9], [5.72, 4.15, 44.57], [1.21, 3.83, 44.57], [3.46, 3.99, 43.69], [6.97, 3.99, 43.45], [6.75, 2.39, 42.68], [0.17, 5.59, 42.67], [1.92, 3.71, 41.87], [1.49, 0.51, 41.86], [1.71, 2.11, 41.09], [1.71, 5.86, 40.85], [2.96, 1.95, 39.97], [0.46, 2.28, 39.97], [1.9, 4.55, 38.65], [5.01, 3.35, 38.54], [1.77, 2.35, 37.79], [1.74, 5.88, 37.59], [0.29, 5.71, 36.65], [6.73, 2.38, 36.72], [1.54, 0.84, 35.82], [2.18, 3.83, 36.11], [3.41, 3.88, 34.91], [6.95, 4.66, 34.39], [6.55, 1.87, 34.02], [3.56, 2.38, 34.04], [2.15, 0.43, 56.44], [4.77, 0.05, 56.44], [6.96, 0.24, 55.47], [3.46, 0.24, 55.45], [3.23, 6.14, 54.6], [3.68, 1.83, 54.59], [5.53, 7.47, 53.71], [4.9, 4.25, 53.7], [5.22, 5.86, 52.97], [5.21, 2.11, 52.76], [6.47, 5.59, 51.88], [3.96, 6.14, 51.88], [5.48, 0.83, 50.54], [1.44, 7.15, 50.55], [5.22, 5.87, 49.65], [5.22, 2.11, 49.5], [3.75, 1.78, 48.59], [3.18, 6.22, 48.6], [4.94, 4.34, 47.85], [5.5, 7.4, 47.85], [6.97, 0.23, 46.95], [3.47, 0.25, 46.79], [3.19, 5.27, 45.9], [0.23, 6.45, 45.9], [2.21, 0.4, 44.57], [4.72, 0.08, 44.57], [6.96, 0.24, 43.69], [3.46, 0.24, 43.45], [3.24, 6.14, 42.68], [3.68, 1.83, 42.67], [5.43, 7.46, 41.87], [5.0, 4.26, 41.86], [5.22, 5.86, 41.09], [5.21, 2.11, 40.85], [6.47, 5.7, 39.97], [3.96, 6.03, 39.97], [5.44, 0.67, 38.64], [1.46, 7.15, 38.61], [5.31, 6.03, 37.85], [5.29, 2.02, 37.58], [3.8, 1.82, 36.65], [3.26, 6.34, 36.77], [4.97, 4.58, 35.34], [5.56, 0.09, 35.98], [6.97, 0.67, 35.1], [3.5, 0.29, 35.03], [2.7, 4.82, 33.75], [0.18, 6.87, 33.99]], "relaxed_positions_A": [[3.19, 2.06, 7.6], [6.69, 1.68, 7.61], [3.08, 4.42, 7.58], [6.58, 6.83, 7.58], [5.38, 4.18, 7.56], [1.88, 7.06, 7.56], [3.0, 0.57, 8.19], [6.5, 3.17, 8.19], [0.81, 4.18, 8.23], [4.32, 7.07, 8.23], [2.75, 0.82, 9.83], [6.26, 2.93, 9.84], [3.13, 4.63, 9.83], [6.64, 6.61, 9.83], [0.79, 4.69, 10.71], [4.3, 6.56, 10.71], [4.02, 2.74, 10.96], [0.52, 1.01, 10.95], [1.76, 2.82, 11.84], [5.26, 0.93, 11.84], [2.02, 6.49, 11.91], [5.53, 4.76, 11.91], [4.12, 3.22, 13.42], [0.61, 0.53, 13.42], [1.83, 6.92, 13.47], [5.33, 4.34, 13.47], [6.6, 3.47, 14.05], [3.09, 0.28, 14.05], [1.92, 2.6, 14.27], [5.43, 1.15, 14.27], [1.59, 5.65, 14.43], [5.09, 5.61, 14.43], [0.29, 1.86, 16.06], [3.79, 1.89, 16.06], [6.96, 4.91, 16.22], [3.46, 6.35, 16.22], [2.29, 4.03, 16.44], [5.79, 7.22, 16.44], [0.05, 0.58, 17.01], [3.55, 3.17, 17.01], [4.77, 4.28, 17.06], [1.26, 6.97, 17.06], [6.86, 0.99, 18.59], [3.36, 2.76, 18.59], [0.12, 4.7, 18.65], [3.62, 6.55, 18.65], [4.86, 4.69, 19.54], [1.36, 6.57, 19.54], [1.06, 2.82, 19.74], [4.57, 0.94, 19.74], [5.81, 2.8, 20.63], [2.3, 0.95, 20.63], [6.07, 6.51, 20.69], [2.57, 4.74, 20.69], [1.16, 3.22, 22.22], [4.66, 0.53, 22.22], [5.88, 6.92, 22.27], [2.37, 4.34, 22.27], [3.64, 3.47, 22.84], [0.13, 0.28, 22.84], [5.97, 2.6, 23.06], [2.47, 1.15, 23.06], [5.64, 5.65, 23.22], [2.13, 5.61, 23.22], [4.34, 1.86, 24.85], [0.83, 1.89, 24.85], [4.0, 4.91, 25.01], [0.5, 6.35, 25.01], [6.34, 4.03, 25.23], [2.83, 7.22, 25.23], [4.1, 0.58, 25.81], [0.59, 3.17, 25.81], [1.8, 4.28, 25.86], [5.31, 6.97, 25.86], [3.91, 1.02, 27.36], [0.36, 2.78, 27.39], [4.15, 4.66, 27.47], [0.66, 6.51, 27.46], [1.92, 4.75, 28.44], [5.4, 6.5, 28.29], [5.1, 2.76, 28.54], [1.6, 0.94, 28.53], [2.81, 2.78, 29.38], [6.34, 0.84, 29.43], [3.2, 6.79, 29.33], [6.52, 4.69, 29.74], [5.12, 2.92, 31.04], [1.68, 0.37, 31.11], [2.9, 6.78, 30.97], [6.35, 4.0, 31.22], [0.52, 3.0, 31.7], [4.15, 7.4, 31.81], [2.84, 2.99, 31.71], [6.39, 0.69, 31.75], [2.46, 5.22, 31.11], [6.06, 5.07, 32.41], [5.66, 4.1, 56.44], [1.27, 3.72, 56.43], [3.46, 3.9, 55.46], [6.97, 3.9, 55.44], [6.74, 2.3, 54.59], [0.18, 5.49, 54.58], [2.02, 3.63, 53.7], [1.4, 0.42, 53.69], [1.71, 2.02, 52.96], [1.71, 5.78, 52.75], [2.97, 1.75, 51.87], [0.46, 2.31, 51.87], [1.98, 4.49, 50.53], [4.95, 3.31, 50.54], [1.71, 2.03, 49.64], [1.71, 5.78, 49.49], [0.25, 5.44, 48.58], [6.69, 2.38, 48.59], [1.43, 0.5, 47.84], [1.99, 3.56, 47.84], [3.47, 3.9, 46.94], [6.97, 3.92, 46.78], [6.7, 1.43, 45.89], [3.74, 2.61, 45.89], [5.72, 4.07, 44.56], [1.21, 3.74, 44.56], [3.46, 3.9, 43.68], [6.97, 3.9, 43.44], [6.75, 2.3, 42.67], [0.17, 5.5, 42.66], [1.92, 3.63, 41.86], [1.5, 0.43, 41.85], [1.71, 2.03, 41.08], [1.71, 5.78, 40.84], [2.97, 1.87, 39.96], [0.46, 2.19, 39.96], [1.9, 4.49, 38.67], [5.01, 3.25, 38.58], [1.78, 2.31, 37.75], [1.75, 5.84, 37.6], [0.31, 5.68, 36.66], [6.74, 2.3, 36.73], [1.56, 0.84, 35.81], [2.2, 3.79, 36.14], [3.42, 3.86, 34.93], [6.95, 4.64, 34.32], [6.5, 1.85, 34.07], [3.55, 2.36, 34.05], [2.16, 0.35, 56.44], [4.77, -0.03, 56.43], [6.96, 0.15, 55.46], [3.46, 0.15, 55.44], [3.24, 6.06, 54.59], [3.68, 1.74, 54.58], [5.53, 7.38, 53.7], [4.9, 4.17, 53.69], [5.22, 5.78, 52.96], [5.22, 2.03, 52.75], [6.47, 5.5, 51.87], [3.97, 6.06, 51.87], [5.49, 0.74, 50.53], [1.44, 7.06, 50.54], [5.22, 5.78, 49.64], [5.22, 2.03, 49.49], [3.75, 1.69, 48.58], [3.19, 6.13, 48.59], [4.94, 4.25, 47.84], [5.5, 7.31, 47.84], [6.97, 0.15, 46.94], [3.47, 0.17, 46.78], [3.19, 5.18, 45.89], [0.23, 6.36, 45.89], [2.21, 0.32, 44.56], [4.72, -0.01, 44.56], [6.97, 0.15, 43.68], [3.47, 0.15, 43.44], [3.25, 6.05, 42.67], [3.68, 1.75, 42.66], [5.43, 7.38, 41.86], [5.0, 4.18, 41.85], [5.22, 5.78, 41.08], [5.22, 2.03, 40.84], [6.47, 5.62, 39.96], [3.97, 5.95, 39.96], [5.44, 0.58, 38.65], [1.48, 7.09, 38.65], [5.31, 5.97, 37.78], [5.28, 1.95, 37.59], [3.82, 1.77, 36.64], [3.26, 6.31, 36.76], [5.0, 4.57, 35.35], [5.55, 0.02, 35.99], [6.96, 0.65, 35.12], [3.49, 0.25, 34.99], [2.7, 4.83, 33.8], [0.21, 6.87, 34.0]], "largest_force_eV_per_A": 0.058}, "notes_on_the_results": {"known_limit": "Pbcn BiVO₄'s gap here, which adds spin–orbit shifts from r²SCAN in VASP to HSE06's edges at a set of k-points, is probably wider than HSE06's own. "}, "run_times": ["structure search with the learned potential PET-MAD and D3 (192 atoms): 407 s on 16 vCPUs (Intel Xeon).", "r²SCAN+rVV10 potentials and edges of a bulk crystal in our DFT code, 2 runs (24 to 32 atoms): 9 to 19 s each on 16 vCPUs (AMD EPYC, Intel Xeon).", "HSE06 band edges of a bulk crystal in our DFT code, 2 runs (24 to 32 atoms): 12 s each on 60 vCPUs (AMD EPYC).", "r²SCAN+rVV10 relaxation of a slab in our DFT code, 3 runs (96 to 192 atoms): 65 to 1,408 s each on 16 vCPUs (AMD EPYC).", "r²SCAN+rVV10 single point of a slab in our DFT code, 3 runs (96 to 192 atoms): 75 to 841 s each on 16 vCPUs (AMD EPYC)."]}